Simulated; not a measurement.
{"series": "Competing phases: perovskite ATiO₃ with 2 La for A and 2 Al for Ti in 8 formula units, with its cations in a quasi-random order, stress-free", "what_changes": "A", "about": "These values are gathered from the members' own records, and the series may have further members that aren't given here. A pair of members is compared in the methods that have both. The methods disagree on it if two put it in opposite orders, each by more than any stated margin, and it's otherwise too close to tell if one is within that margin. Signs are counted likewise. A percentage is null where the mean size is within the margin. Agreement between methods doesn't show that they're right.", "quantities": [{"quantity": "its energy over the compounds into which it could split, in meV per formula unit", "methods_and_checks": ["DFT in VASP at 0 K, in small ordered cells, from structures that the learned potential PET-MAD proposed. Each functional has its own relaxations, but for HSE06, which is on the r²SCAN+rVV10 structures. For such cells it has no check against measurements. A doped cell is one arrangement in one shape of cell, either of which can decide the sign of a change."], "members": [{"member": "Ca", "note": "As the cell repeats, its added La and Al atoms form endless rows of sites under 4 Å apart. ", "r²SCAN+rVV10": 55.7, "PBEsol": 44.0, "LDA": 55.8, "HSE06": 42.3}, {"member": "Sr", "note": "As the cell repeats, its added La and Al atoms form endless rows of sites under 4 Å apart.", "r²SCAN+rVV10": 40.6, "PBEsol": 28.7, "LDA": 25.3, "HSE06": 37.2}], "agreement": {"margin": 1.5, "all methods": {"on_each_member's_sign": {"agree": 2, "disagree": 0}, "on_each_pair's_order": {"agree": 1, "disagree": 0}}, "PBEsol against r²SCAN+rVV10": {"on_each_member's_sign": {"agree": 2, "disagree": 0}, "on_each_pair's_order": {"agree": 1, "disagree": 0}, "mean_difference": -11.8, "mean_absolute_difference_as_percent_of_the_mean_size": 24.5, "mean_absolute_difference_in_changes_between_members_as_percent_of_their_mean_size": 1.3}, "LDA against r²SCAN+rVV10": {"on_each_member's_sign": {"agree": 2, "disagree": 0}, "on_each_pair's_order": {"agree": 1, "disagree": 0}, "mean_difference": -7.6, "mean_absolute_difference_as_percent_of_the_mean_size": 16.0, "mean_absolute_difference_in_changes_between_members_as_percent_of_their_mean_size": 102.0}, "HSE06 against r²SCAN+rVV10": {"on_each_member's_sign": {"agree": 2, "disagree": 0}, "on_each_pair's_order": {"agree": 1, "disagree": 0}, "mean_difference": -8.4, "mean_absolute_difference_as_percent_of_the_mean_size": 17.4, "mean_absolute_difference_in_changes_between_members_as_percent_of_their_mean_size": 66.2}}}]}